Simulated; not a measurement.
{"reaction": "Al(CH3)3 + OH → Al(CH2)(CH3)2 + H2O", "what": "Abstraction in the gas: OH takes H from C.", "about": "One reaction of two uncharged molecules in the gas. The first is a precursor for atomic layer or chemical vapour deposition, a fragment of one or the product of its earlier exchanges, and the other a co-reactant, etchant, by-product or radical that it may meet. Such reactions run where doses overlap, and are only analogues of those on a surface. The reaction was listed by rule, so the same pair may react faster in another way, and its molecules may never have been made. Each is taken as a monomer, though some, such as BH3 and many of Al's, dimerise. Formulas show which atoms are joined, and no multiple bonds.", "method": {"program": "PySCF 2.15.1, in Gaussian basis sets with density fitting. Elements beyond Kr have scalar-relativistic core potentials, and lighter ones no relativity.", "search": "The learned potential OrbMol-v2 searched each molecule's shapes, conformers and spins. It sought the path from random guesses with the bonds half made, and by drawing the free molecules together, and followed each saddle down on both sides. Isomers of one complex are taken to interconvert freely.", "structures": "The lowest few forms of each molecule and the lowest path's saddles were relaxed in ωB97X-D3(BJ), in def2-TZVP with def2-SVP on C and H. So were that path's intermediates, and the reactants' complex and the deepest one where the potential binds them by over 34 kJ/mol, in one whole spin. That functional also gave the harmonic vibrations (by finite differences), the dipoles, the Mayer bond orders and the Hirshfeld charges, whose free atoms are spherical, spin-restricted Hartree–Fock ones.", "energies": "Single points on those structures in def2-TZVPD, with no counterpoise correction. ωB97M-V is the main method, and each molecule has the spin that is lowest in it. Open shells are unrestricted, and so is a singlet saddle, pair's complex or molecule with a partly filled d shell, where ωB97X-D3(BJ) finds that lower. Those states were tested for stability only in that functional, from which the others start. The d⁰ molecules of Cr, Ru and Os were tested too, unless a doubt says otherwise, but are taken as open shells only where all four functionals prefer that by 8 kJ/mol or more, since exact exchange favours it. Other singlet molecules are restricted and untested. r²SCAN has no exact exchange, and usually puts barriers too low. Spin–orbit coupling is left out, but for the levels of free O, OH and halogen atoms, which are from separate first-order PBE0 runs in our DFT code.", "CCSD(T)": "On restricted Hartree–Fock orbitals with a frozen core, in def2-TZVPP, plus MP2's change on going to def2-QZVPP. It isn't extrapolated to a complete basis. Transition metals' outer s and p shells, and the d shells of Ga to Br and In to I, are correlated in these valence bases with no counterpoise correction, which overbinds their saddles and complexes (by up to 26 kJ/mol, or 39%, in a few tests in MP2).", "thermal_terms": "Ideal gases at 1 bar, of rigid rotors with unscaled harmonic vibrations, each in one conformer. The entropy of modes under about 100 cm⁻¹ is damped by Grimme's formula. All the methods share these terms.", "rates": "Transition-state theory from the free reactants over each saddle, with Eckart's tunnelling. That is in series with their meeting, as hard spheres 5 Å across, and with the products' parting, by detailed balance with such a meeting (or for a single product, with its falling apart at kT/h). They're forward rates, in the limit of high pressure, with any complex in a steady state. An error of 10 kJ/mol changes one eightfold at 300 °C. The shared entropies' error can be tenfold too, and isn't in the spread."}, "known_errors": ["Against measurements on small molecules, ωB97M-V missed three of our five marks. Its reaction enthalpies are off by 7 kJ/mol on average (8%) in 27 cases with no transition metal, which passed, and by 20 (24%) in 14 with one, which missed. Its 16 rates of abstraction are off threefold on average, which passed. Its 12 other rates are off twentyfold, and their changes between like cases by 106%, which missed. The worst are its only two of transition metals: Ti(NMe2)4 with NH3 is ten million times too slow, for no known reason, and Fe(CO)4 with H2, which changes spin, 20,000 times too fast. Its 20 activation energies are off by 7 kJ/mol (42%), which missed. In that order CCSD(T), which lacks that Ti case, is off by 6%, 16%, elevenfold, eightfold and 21%. Four more cases have no calculated rate. Nearly all the rates are of silanes and germanes, and none is of Mo, W, Ru, Rh or Ir, nor of an exchange between centres, a silylation, an addition to an oxo or a transfer of O.", "In 47 random cases with a rate, most of them small, a separate search from other random starts gave one over ten times higher in 1 (2%), by 300,000 times, and over ten times lower in 2.", "DFT refines only the potential's lowest saddle for a stage, unless that fails. "], "molecules": {"Al(CH3)3": {"spin": "singlet", "reacting_bonds": ["C–H 1.10 Å, order 0.94"], "dipole_D": 0.01, "symmetry_number": 6}, "OH": {"spin": "doublet", "dipole_D": 1.75, "symmetry_number": 1}, "Al(CH2)(CH3)2": {"spin": "doublet", "charges_e": ["Al +0.56"], "dipole_D": 0.17, "symmetry_number": 2}, "H2O": {"spin": "singlet", "reacting_bonds": ["O–H 0.96 Å, order 1.00"], "dipole_D": 2.05, "symmetry_number": 2}}, "reaction_enthalpy_at_298_K_kJ_mol": {"ωB97M-V": -79.0, "PW6B95-D3(BJ)": -77.4, "PBE0-D3(BJ)": -78.9, "r²SCAN-D4": -84.3, "CCSD(T)": -86.7, "range": "9.3 kJ/mol, 11% of their mean size", "signs": "agree"}, "of_which_zero_point_kJ_mol": 1.1, "reaction_entropy_at_298_K_J_mol_K": 13.7, "ωB97M-V_reaction_free_energy_at_1_bar_kJ_mol": {"100 °C": -84.5, "200 °C": -86.4, "300 °C": -88.4, "400 °C": -90.4}, "paths": [{"whole_spin": "doublet", "tries": 224, "path": "The lowest found. A lower one may exist.", "stages": [{"saddle_between": "the reactants' complex and the products' complex, by descents on the potential, whose saddle is like this one", "imaginary_mode_cm-1": "1184i", "enthalpy_over_the_free_reactants_at_298_K_kJ_mol": {"ωB97M-V": -102.6, "PW6B95-D3(BJ)": -104.1, "PBE0-D3(BJ)": -113.2, "r²SCAN-D4": -130.1, "CCSD(T)": -106.4, "range": "27.5 kJ/mol, 25% of their mean size", "signs": "agree"}, "of_which_zero_point_kJ_mol": 0.9, "entropy_at_298_K_J_mol_K": -144.5, "parting": ["C–H 1.44 Å, order 0.44"], "forming": ["O–H 1.22 Å, order 0.46"], "other_bonds_between_the_two": ["Al–O 1.90 Å, order 0.65"], "charge_on_the_first_reactants_atoms_e": 0.1, "spin_on_them": 0.94, "structure_Å": "Al 0.00 0.00 0.00; C 1.96 0.70 0.38; H 2.72 0.76 -0.42; H 0.87 1.63 0.28; H 2.43 0.55 1.36; C -0.16 -0.73 -1.80; H -1.22 -0.84 -2.09; H 0.30 -1.73 -1.89; H 0.32 -0.08 -2.55; C -0.75 -0.84 1.60; H -0.38 -1.87 1.73; H -0.50 -0.29 2.53; H -1.85 -0.90 1.54; O -0.31 1.87 0.02; H -0.76 2.26 0.78"}], "lowest_complexes_found": [{"what": "the reactants' complex", "enthalpy_over_the_free_reactants_at_298_K_kJ_mol": {"ωB97M-V": -217.9, "PW6B95-D3(BJ)": -221.2, "PBE0-D3(BJ)": -217.1, "r²SCAN-D4": -235.9, "range": "18.8 kJ/mol, 8% of their mean size", "signs": "agree"}, "entropy_at_298_K_J_mol_K": -114.5, "parting": ["C–H 1.09 Å, order 0.95"], "forming": ["O–H 3.08 Å, order 0.00"], "other_bonds_between_the_two": ["Al–O 1.72 Å, order 1.16"], "charge_on_the_first_reactants_atoms_e": 0.27, "spin_on_them": 0.97}]}], "rates": {"°C": [100, 200, 300, 400], "log10_rate_constant_cm3_per_molecule_and_s": {"ωB97M-V": [-9.2, -9.2, -9.1, -9.1], "PW6B95-D3(BJ)": [-9.2, -9.2, -9.1, -9.1], "PBE0-D3(BJ)": [-9.2, -9.2, -9.1, -9.1], "r²SCAN-D4": [-9.2, -9.2, -9.1, -9.1], "CCSD(T)": [-9.2, -9.2, -9.1, -9.1], "range": [0.0, 0.0, 0.0, 0.0]}, "ωB97M-V_log10_chance_per_collision": [0.0, 0.0, 0.0, 0.0], "ωB97M-V_limited_at_300_°C_by": "the reactants' meeting, so this is only a ceiling, and the need to line up can make the real rate far lower", "ωB97M-V_tunnelling_factor_at_the_highest_saddle": [1.0, 1.0, 1.0, 1.0]}, "doubts": ["Some of these results are doubtful; see the notes after them."], "notes_on_the_results": {"doubts": ["Its highest saddle lies below the free reactants in electronic energy, where transition-state theory overstates the rate. No barrier was sought on the way into the complex before it.", "At 100 °C and 1 bar a complex's free energy in ωB97M-V is 91 kJ/mol under both the free reactants' and the products'. So once collisions have cooled it the pair can be held there, and the products may come far more slowly than this rate, which counts only free reactants."]}, "run_times": ["search over shapes, conformers and spins, with the learned potential OrbMol-v2, 4 runs (2 to 13 atoms): 9 to 34 s each on 4 vCPUs (AMD EPYC, Intel Xeon).", "ωB97X-D3(BJ) relaxations and vibrations, and single points in four functionals, in PySCF, 4 runs (2 to 13 atoms): 7 to 320 s each on 4 vCPUs (AMD EPYC).", "search for a reaction's path, with the learned potential OrbMol-v2, 2 runs (15 atoms): 211 to 275 s each on 16 vCPUs (Intel Xeon).", "ωB97X-D3(BJ) saddle search and vibrations, and single points in four functionals, in PySCF (15 atoms): 484 s on 8 vCPUs (AMD EPYC).", "ωB97X-D3(BJ) relaxation of a complex, its vibrations, and single points in four functionals, in PySCF (15 atoms): 405 s on 8 vCPUs (AMD EPYC).", "CCSD(T) in a triple-zeta basis, and MP2 in that and a quadruple-zeta one, in PySCF (15 atoms): 4,112 s on 16 vCPUs (Intel Xeon).", "CCSD(T) in a triple-zeta basis, and MP2 in that and a quadruple-zeta one, in PySCF, 2 runs (12 to 13 atoms): 398 to 1,495 s each on 8 vCPUs (AMD EPYC).", "CCSD(T) in a triple-zeta basis, and MP2 in that and a quadruple-zeta one, in PySCF, 2 runs (2 to 3 atoms): 5 s each on 4 vCPUs (AMD EPYC)."]}